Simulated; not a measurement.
{"series": "Pairs of a vacancy of As with a defect on a site of Al in zinc-blende AlAs, at the charge -1", "what_changes": "the partner", "about": "These values are gathered from the members' own records, and the series may have further members that aren't given here. A pair of members is compared in the methods that have both. The methods disagree on it if two put it in opposite orders, each by more than any stated margin, and it's otherwise too close to tell if one is within that margin. Signs are counted likewise. A percentage is null where the mean size is within the margin. Agreement between methods doesn't show that they're right.", "quantities": [{"quantity": "the relaxation volume with the Fermi level tied to the valence band's edge, in Å³", "methods_and_checks": ["Plane-wave PAW DFT, from supercells' stresses, with each method on its own lattice. Against measurements, and as a share of their mean size, HSE06 missed the volumes of 12 dopants in Si, Ge, GaAs and diamond by 20% on average, the pressure shifts of 16 levels in Si, Ge, GaAs and InP by 19%, and the traceless dipoles of 6 defects in Si and diamond by 26%, with every clear sign right. Most of those levels' shifts are largely the band's own. No other host was checked, and so no oxide or nitride."], "members": [{"member": "Be on a site of Al", "HSE06": -25.9, "DD-r²SCAN": -24.6, "r²SCAN": -25.0}, {"member": "Si on a site of Al", "HSE06": -27.0, "DD-r²SCAN": -26.7, "r²SCAN": -27.0}], "agreement": {"margin": 0.7, "all methods": {"on_each_member's_sign": {"agree": 2, "disagree": 0}, "on_each_pair's_order": {"agree": 1, "disagree": 0}}, "DD-r²SCAN against HSE06": {"on_each_member's_sign": {"agree": 2, "disagree": 0}, "on_each_pair's_order": {"agree": 1, "disagree": 0}, "mean_difference": 0.8, "mean_absolute_difference_as_percent_of_the_mean_size": 3.0, "mean_absolute_difference_in_changes_between_members_as_percent_of_their_mean_size": 90.9}, "r²SCAN against HSE06": {"on_each_member's_sign": {"agree": 2, "disagree": 0}, "on_each_pair's_order": {"agree": 1, "disagree": 0}, "mean_difference": 0.45, "mean_absolute_difference_as_percent_of_the_mean_size": 1.7, "mean_absolute_difference_in_changes_between_members_as_percent_of_their_mean_size": 81.8}}}]}